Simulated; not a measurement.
{"formula": "Fr3Sb5O9", "space_group": "P31m", "property": "orbital make-up of the electronic states", "method": {"name": "r²SCAN+rVV10, with Löwdin's projections of the states", "program": "our DFT code", "known_error": "In our tests on 61 crystals, our DFT code and VASP agreed within 0.05 eV on a centre and 1 point on a share nine times in ten, but another choice of orbitals often changes a share by 10 to 60% of itself, and typically moves a centre by 0.1 eV, or by 0.3 for an early metal's d and 0.7 for a metal's p."}, "notes": ["Our DFT code projects the states on free atoms' orbitals, made orthogonal by Löwdin's method, and our own script averages over energy, so counts and shares are approximate.", "A shell's centre is the mean energy of the middle 80% of its filled states, over all its element's atoms, and its marks are the means around their 10% and 90% points. Its count includes its share of the bonds, so a formally empty shell has one too.", "What a shell has below the lowest energy that is counted, as in the 2s bands of N, O and F, is left out, so its count can be short.", "Energies are from the valence-band top, and states are counted down to −12 eV, or −17 for Sb 5s. A shell may have gaps between its marks, so its centre is a mean and needn't be a level. Weight in a distant band can pull a mark far out, and the centre too.", "The shares of the highest filled and the lowest empty state are means over any states that are degenerate with them. Those within 0.3 eV can differ, since a flatter band nearby can outweigh that state.", "These states are calculated without spin–orbit coupling, which would split Sb 5p.", "The remaining notes are on the crystal's structure and ground state.", "Nearly all the compounds of Fr from which the hull is built are copies of like elements' compounds, so a missing competing phase is likelier than usual.", "The gap in r²SCAN+rVV10 is typically 20 to 30% too narrow, by our tests."], "caution": "Some of these results are doubtful; see the notes after them.", "values": {"filled_shells": {"Sb 5s": {"electrons_per_atom": 1.4, "centre_eV": -6.09, "lower_mark_eV": -9.2, "upper_mark_eV": -0.5}, "Sb 5p": {"electrons_per_atom": 1.7, "centre_eV": -3.1, "lower_mark_eV": -5.5, "upper_mark_eV": -0.5}, "O 2p": {"electrons_per_atom": 5.0, "centre_eV": -2.44, "lower_mark_eV": -6.0, "upper_mark_eV": -0.6}}, "shares_within_0.3_eV_of_the_valence_band_top_percent": {"O 2p": 60, "Sb 5p": 19, "Sb 5s": 16, "the rest": 5}, "shares_within_0.3_eV_of_the_conduction_band_bottom_percent": {"Sb 5p": 44, "O 2p": 11, "Sb 5s": 2, "the rest": 43}, "shares_of_the_highest_filled_state_percent": {"O 2p": 61, "Sb 5p": 17, "Sb 5s": 16, "the rest": 5}, "shares_of_the_lowest_empty_state_percent": {"Sb 5p": 44, "O 2p": 10, "Sb 5s": 1, "the rest": 45}}, "structure": {"cell": {"a": 9.034, "c": 6.172}, "sites": [["Fr", "3c", 0.3828, 0, 0], ["Sb", "2b", "1/3", "2/3", 0.4673], ["Sb", "3c", 0.7516, 0, 0.5196], ["O", "3c", 0.6741, 0, 0.2377], ["O", "6d", 0.1872, 0.7212, 0.6455]], "relaxed_in": "r²SCAN+rVV10", "starting_structure": "a guess, made by putting other elements into another crystal's structure, with its cell estimated from like compounds, by learned potentials and a fit to DFT's volumes"}, "ground_state": {"method": "r²SCAN+rVV10", "program": "our DFT code", "energy_above_hull_meV_per_atom": 61, "magnetic_order": "none"}, "notes_on_the_results": {"notes": ["The rest of the states lies in shells that aren't named, such as most elements' outer s, or in no orbital, as between the atoms. At the conduction-band bottom it is so large that the named shells are a poor description. Most metals' empty p shells aren't projected on, so their neighbours' counts and shares take in part of that weight."]}, "run_times": {"this_property": ["Our DFT code, r²SCAN+rVV10 single point with density of states (17 atoms, 4×4×4 k-mesh, 441-point k-mesh for the density of states): 81 s on 16 vCPUs (Intel Xeon)."]}}